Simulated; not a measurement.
{"material": "Fddd RuGa₂(111) on R-3m Ba₃V₂O₈(01-12)", "family": "junctions of semiconductors and insulators", "design": {"substrate": "Ba3V2O8", "film": "RuGa2", "fit": 1}, "method": "One abrupt interface between two stoichiometric slabs in vacuum, at 0 K, with the film strained to the substrate. Indices are on the axes of each space group's standard setting. Each crystal was relaxed beforehand in r²SCAN+rVV10 in VASP. The learned potential PET-MAD ranked its faces and endings, and with D3 chose the arrangement, and but for magnetic metals and some other magnets set the film's thinning and inner displacements and each slab's far face, which DFT holds as they are. r²SCAN+rVV10 in our DFT code (PAW, 480 eV, dipole correction) relaxed up to 6 Å on each side of the interface, and the same atoms of each slab alone, for up to three pairs of endings. The values are those of the pair with the highest work of separation less the cost of its two cuts, which is the potential's less what the bare slabs gain in DFT. Band edges are those of the unstrained bulk crystals in HSE06, plus any spin–orbit shift from r²SCAN in VASP, lined up by the atoms' potentials in each slab's middle, and followed to the interface along any field there.", "check_against_measurements": {"summary": "The valence offsets were compared with published measurements on 103 pairs, whatever face was measured, and the conduction offsets on 40, many of them derived from measured gaps. They were 0.91 and 0.93 eV off (root mean square). Half of the valence offsets were within 0.38 eV, but 19 missed by over 1 eV, and the worst by 3.9 eV. Sorted afterwards, those with a face that is said to be made neutral by a partly filled plane, or with a warning of a field, did no better than predicting no change, and those with a gap of over 6 eV were about 1.2 eV off. The work and the dipole are unchecked. About a fifth of the library was added after this comparison: most of its magnets, ordered alloys and semimetals, every crystal of over 24 atoms, and those with Pr, Nd or a noble gas.", "properties": {"valence offset": {"bar": "missed, with a mean error in a change of 0.92 eV, against a bar of 0.35 and 1.76 for predicting no change", "least_change_taken_as_resolved": "0.95 eV"}, "conduction offset": {"bar": "missed, with a mean error in a change of 0.70 eV, against a bar of 0.35 and 1.42 for predicting no change", "least_change_taken_as_resolved": "0.95 eV"}}}, "known_limit": "Our DFT code often warns that a k-mesh, which is shifted off Γ, lacks the crystal's symmetry. For 107 bulk crystals with that warning, the HSE06 gaps were within 0.1 eV of VASP's. Its effect on the slabs is untested.", "warnings": ["Nothing tests how far the two crystals would react in time, or whether this interface could be grown. Other faces, endings or oxygen contents can give very different values."], "caution": "Some of these results are doubtful; see the notes after them.", "substrate": {"formula": "Ba3V2O8", "space_group": "R-3m", "lattice_lengths_A": [5.751, 5.751, 21.286], "face": "(01-12)", "cells_in_the_ending": 1, "outer_planes_before_relaxing": "BaO, O at 0.5 Å, V at 1.2 Å, BaO₄ at 2.1 Å", "on_the_relaxed_bare_face": "each element's outermost atom lies at a depth of 0.0 Å for O, 0.6 Å for Ba and 1.3 Å for V", "hse06_gap_eV": 5.34, "r2scan_rvv10_gap_without_spin_orbit_coupling_eV": 4.16, "spin_orbit_coupling_included": true, "bare_ionisation_energy_eV": 6.83, "bare_electron_affinity_eV": 1.49}, "film": {"formula": "RuGa2", "space_group": "Fddd", "lattice_lengths_A": [4.714, 8.158, 8.668], "face": "(111)", "cells_in_the_ending": 1, "outer_planes_before_relaxing": "Ga, RuGa at 1.1 Å, RuGa at 2.3 Å", "on_the_relaxed_bare_face": "each element's outermost atom lies at a depth of 0.0 Å for Ga and 1.0 Å for Ru", "note": "The lattice lengths are the unstrained crystal's, and the bare levels the strained film's.", "hse06_gap_eV": 0.59, "r2scan_rvv10_gap_without_spin_orbit_coupling_eV": 0.28, "spin_orbit_coupling_included": true, "bare_ionisation_energy_eV": 4.27, "bare_electron_affinity_eV": 3.68}, "fit": "2 cells of RuGa₂(111) on 1 of Ba₃V₂O₈(01-12), with [01-1] along [2-1-10], in 45.0 Å² and 124 atoms; the film is strained by +4.0% and −4.1% in the plane and +0.5% along its normal", "values": {"valence_offset_eV": 4.52, "conduction_offset_eV": -0.23, "work_of_separation_J_per_m2": 0.91, "shortest_distance_across_A": 1.88, "interface_dipole_eV": 1.96, "alignment": "straddling (type I), with the lower conduction edge in RuGa₂ and the higher valence edge in RuGa₂"}, "standard_errors": {}, "definitions": {"valence_offset_eV": "The film's valence edge less the substrate's.", "conduction_offset_eV": "The film's conduction edge less the substrate's.", "work_of_separation_J_per_m2": "The energy to part the interface into two relaxed slabs, with the film still strained.", "shortest_distance_across_A": "The shortest distance between an atom of the substrate and one of the film.", "interface_dipole_eV": "How far joining raises the film's levels against the substrate's, from where a common vacuum level puts them."}, "search": ["the learned potential PET-MAD, with D3's dispersion, relaxed 32 placings, and has a work of separation of 0.95 J/m² for this one", "Ba₃V₂O₈ ends, before relaxing and in one cell of its face, in BaO, O at 0.5 Å, V at 1.2 Å, BaO₄ at 2.1 Å", "RuGa₂ ends, before relaxing and in one cell of its face, in Ga, RuGa at 1.1 Å, RuGa at 2.3 Å"], "other_endings": [], "bonding": "shortest distance across 1.88 Å (Ga–O, the film's atom first); contacts within 1.17 times their covalent radii and 0.7 Å of both atoms' shortest: Ga–O 2.2 per nm² at 1.88 Å, Ru–O 2.2 per nm² at 2.36 Å, Ga–Ba 6.7 per nm² at 3.15–3.42 Å", "structure": {"cell_A": [[5.751, 0.0, 0.0], [0.0, 7.834, 0.0], [0.0, 0.0, 56.0]], "symbols": "O Ba O V O O Ba O O V O Ba O O Ba O V O O Ba O O V O Ba O O Ba O V O O Ba O O V O Ba O O Ba O V O O Ba O O V O Ba O Ga Ga Ru Ru Ga Ga Ga Ga Ru Ru Ga Ga Ga Ga Ru Ru Ga Ga Ga Ga Ru Ru Ga Ga Ga Ga Ru Ru Ga Ga Ga Ga Ru Ru Ga Ga Ga Ga Ru Ru Ga Ga Ga Ga Ru Ru Ga Ga Ga Ga Ru Ru Ga Ga Ga Ga Ru Ru Ga Ga Ga Ga Ru Ru Ga Ga Ga Ga Ru Ru Ga Ga", "substrate_atoms": 52, "positions_from_the_learned_potential_A": [[5.74, 6.18, 7.6], [2.87, 5.49, 8.16], [5.72, 1.03, 8.4], [5.74, 7.28, 8.89], [1.46, 3.85, 9.7], [4.29, 3.85, 9.7], [2.88, 1.53, 9.93], [4.3, 7.01, 9.86], [1.45, 7.02, 9.83], [0.0, 3.64, 10.57], [0.0, 2.11, 11.33], [2.88, 5.39, 11.68], [5.75, 4.82, 11.82], [2.87, 0.28, 12.25], [0.0, 7.56, 12.41], [2.88, 3.01, 12.75], [2.88, 1.48, 13.48], [4.27, 5.93, 14.17], [1.48, 5.93, 14.17], [0.0, 3.61, 14.31], [1.48, 1.3, 14.45], [4.27, 1.3, 14.45], [2.88, 5.74, 15.15], [2.88, 4.2, 15.87], [5.75, 7.49, 16.16], [2.88, 6.95, 16.36], [0.0, 2.38, 16.77], [2.88, 1.84, 16.97], [0.0, 5.14, 17.26], [0.0, 3.59, 17.99], [1.4, 0.2, 18.68], [4.35, 0.2, 18.68], [2.88, 5.72, 18.82], [4.35, 3.41, 18.96], [1.4, 3.41, 18.96], [0.0, 0.02, 19.66], [5.74, 6.34, 20.43], [2.87, 1.76, 20.64], [0.01, 1.22, 20.89], [2.84, 4.52, 21.3], [5.74, 3.95, 21.42], [2.89, 7.26, 21.92], [2.85, 5.68, 22.57], [4.23, 2.34, 23.17], [1.44, 2.18, 23.48], [5.67, 7.7, 23.19], [1.39, 5.45, 23.45], [4.3, 5.43, 23.45], [2.96, 2.05, 24.26], [3.27, 0.42, 24.86], [5.7, 3.87, 25.05], [3.11, 3.08, 25.6], [3.74, 5.97, 48.4], [0.89, 5.65, 47.9], [2.13, 7.77, 47.38], [4.98, 6.95, 46.36], [3.03, 5.33, 46.08], [3.2, 0.78, 45.3], [1.23, 7.06, 44.89], [4.13, 6.32, 44.0], [2.24, 4.7, 43.62], [2.28, 0.05, 42.76], [0.4, 6.26, 42.43], [3.32, 5.55, 41.53], [4.23, 0.09, 41.18], [1.39, 7.21, 40.28], [5.26, 5.59, 39.94], [2.42, 4.86, 39.05], [3.41, 7.15, 38.71], [0.58, 6.44, 37.82], [4.36, 4.9, 37.47], [1.53, 4.18, 36.57], [2.52, 6.48, 36.23], [5.43, 5.75, 35.34], [3.55, 4.13, 35.0], [3.59, 7.33, 34.11], [1.62, 5.79, 33.75], [4.54, 5.07, 32.86], [2.66, 3.45, 32.52], [2.7, 6.66, 31.67], [0.8, 5.0, 31.34], [3.77, 4.17, 30.37], [4.65, 6.6, 30.08], [1.92, 5.92, 29.36], [2.79, 0.41, 28.88], [2.77, 3.63, 27.84], [4.1, 5.69, 27.54], [1.51, 5.91, 26.96], [0.86, 2.05, 48.4], [3.76, 1.73, 47.9], [5.01, 3.85, 47.38], [2.11, 3.03, 46.36], [0.16, 1.42, 46.08], [0.32, 4.7, 45.3], [4.1, 3.14, 44.89], [1.25, 2.4, 44.0], [5.12, 0.78, 43.62], [5.16, 3.97, 42.76], [3.28, 2.35, 42.43], [0.44, 1.64, 41.53], [1.35, 4.01, 41.18], [4.27, 3.29, 40.28], [2.39, 1.67, 39.94], [5.29, 0.94, 39.05], [0.54, 3.24, 38.71], [3.45, 2.53, 37.82], [1.49, 0.98, 37.47], [4.4, 0.27, 36.57], [5.4, 2.56, 36.23], [2.55, 1.83, 35.34], [0.67, 0.21, 35.0], [0.71, 3.42, 34.11], [4.5, 1.87, 33.75], [1.66, 1.16, 32.86], [5.53, 7.37, 32.52], [5.57, 2.71, 31.66], [3.71, 1.13, 31.2], [0.79, 0.44, 30.39], [1.73, 2.78, 29.99], [4.66, 2.09, 28.78], [5.71, 4.39, 28.9], [5.7, 7.51, 27.99], [1.16, 1.79, 27.54], [3.78, 0.33, 26.64]], "relaxed_positions_A": [[5.74, 6.18, 7.6], [2.87, 5.49, 8.16], [5.72, 1.03, 8.4], [5.74, 7.28, 8.89], [1.46, 3.85, 9.7], [4.29, 3.85, 9.7], [2.88, 1.53, 9.93], [4.3, 7.01, 9.86], [1.45, 7.02, 9.83], [0.0, 3.64, 10.57], [0.0, 2.11, 11.33], [2.88, 5.39, 11.68], [5.75, 4.82, 11.82], [2.87, 0.28, 12.25], [0.0, 7.56, 12.41], [2.88, 3.01, 12.75], [2.88, 1.48, 13.48], [4.27, 5.93, 14.17], [1.48, 5.93, 14.17], [0.0, 3.61, 14.31], [1.48, 1.3, 14.45], [4.27, 1.3, 14.45], [2.88, 5.74, 15.15], [2.88, 4.2, 15.87], [5.75, 7.49, 16.16], [2.88, 6.95, 16.36], [0.0, 2.38, 16.77], [2.88, 1.84, 16.97], [0.0, 5.14, 17.26], [0.0, 3.59, 17.99], [1.4, 0.2, 18.68], [4.35, 0.2, 18.68], [2.88, 5.72, 18.82], [4.35, 3.41, 18.96], [1.4, 3.41, 18.96], [0.0, 0.02, 19.66], [5.74, 6.31, 20.37], [2.87, 1.75, 20.7], [0.01, 1.21, 20.89], [2.84, 4.48, 21.27], [5.75, 3.94, 21.46], [2.88, 7.21, 21.85], [2.84, 5.65, 22.54], [4.23, 2.3, 23.13], [1.44, 2.18, 23.39], [5.68, 7.69, 23.29], [1.38, 5.42, 23.39], [4.29, 5.41, 23.42], [2.94, 2.02, 24.21], [3.2, 0.4, 24.83], [5.67, 3.81, 25.04], [3.09, 3.06, 25.54], [3.78, 6.04, 48.38], [0.93, 5.72, 47.88], [2.18, 7.84, 47.35], [5.03, 7.02, 46.33], [3.08, 5.4, 46.05], [3.24, 0.85, 45.27], [1.27, 7.13, 44.86], [4.17, 6.39, 43.98], [2.29, 4.77, 43.6], [2.33, 0.12, 42.73], [0.45, 6.33, 42.4], [3.36, 5.62, 41.5], [4.27, 0.16, 41.15], [1.43, 7.28, 40.25], [5.31, 5.66, 39.92], [2.46, 4.93, 39.02], [3.46, 7.22, 38.69], [0.62, 6.51, 37.79], [4.41, 4.97, 37.44], [1.57, 4.25, 36.54], [2.57, 6.55, 36.21], [5.47, 5.82, 35.31], [3.59, 4.2, 34.98], [3.63, 7.4, 34.08], [1.67, 5.86, 33.73], [4.58, 5.14, 32.83], [2.7, 3.52, 32.49], [2.74, 6.76, 31.63], [0.84, 5.11, 31.3], [3.83, 4.3, 30.37], [4.68, 6.71, 30.02], [1.97, 6.04, 29.31], [2.79, 0.56, 28.87], [2.78, 3.75, 27.78], [4.18, 5.72, 27.46], [1.42, 5.82, 26.95], [0.91, 2.12, 48.38], [3.81, 1.8, 47.88], [5.05, 3.92, 47.35], [2.15, 3.1, 46.33], [0.2, 1.48, 46.05], [0.36, 4.77, 45.27], [4.15, 3.21, 44.86], [1.3, 2.47, 43.98], [5.16, 0.85, 43.6], [5.2, 4.04, 42.73], [3.32, 2.42, 42.4], [0.49, 1.7, 41.5], [1.4, 4.08, 41.15], [4.31, 3.36, 40.25], [2.43, 1.74, 39.92], [5.34, 1.01, 39.02], [0.58, 3.31, 38.69], [3.5, 2.59, 37.79], [1.53, 1.05, 37.44], [4.44, 0.34, 36.54], [5.44, 2.63, 36.21], [2.6, 1.9, 35.31], [0.72, 0.28, 34.98], [0.76, 3.48, 34.08], [4.54, 1.94, 33.73], [1.7, 1.23, 32.83], [5.58, 7.44, 32.49], [5.61, 2.81, 31.63], [3.75, 1.22, 31.19], [0.79, 0.54, 30.37], [1.78, 2.88, 30.0], [4.66, 2.19, 28.8], [5.76, 4.47, 28.84], [5.72, 7.59, 27.87], [1.14, 1.92, 27.57], [3.7, 0.36, 26.65]], "largest_force_eV_per_A": 0.055}, "notes_on_the_results": {"warnings": ["Alone, the slab of RuGa₂ has states deep in its gap, as a face that isn't fully reconstructed does. Its bare levels, the dipole and the work may therefore be far from a real surface's, and so may the line-up where the crystals hardly bond.", "The joined cell has next to no gap in r²SCAN, so the offsets depend on how the states there are filled."]}, "run_times": ["structure search with the learned potential PET-MAD and D3 (124 atoms): 430 s on 16 vCPUs (AMD EPYC).", "r²SCAN+rVV10 potentials and edges of a bulk crystal in our DFT code, 2 runs (6 to 13 atoms): 5 to 6 s each on 16 vCPUs (AMD EPYC).", "HSE06 band edges of a bulk crystal in our DFT code, 2 runs (6 to 13 atoms): 21 s each on 16 vCPUs (AMD EPYC).", "r²SCAN+rVV10 relaxation of a slab in our DFT code, 3 runs (52 to 124 atoms): 69 to 672 s each on 16 vCPUs (AMD EPYC, Intel Xeon).", "r²SCAN+rVV10 single point of a slab in our DFT code, 3 runs (52 to 124 atoms): 37 to 248 s each on 16 vCPUs (AMD EPYC, Intel Xeon)."]}